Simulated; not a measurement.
{"film": "amorphous In–Hf oxide (In:Hf = 5:1)", "defect": "one H in an oxygen vacancy", "series": "Single H atoms in oxygen vacancies in amorphous In–Hf oxide (In:Hf = 5:1), from site to site", "method": "Plane-wave PAW DFT in our DFT code, at the one k-point (¼, ¼, ¼) and at the film's own fixed lattice. r²SCAN found the structures, with the middle of a smooth cutoff at 330 eV in the searches and then at 540 eV. HSE06, DD-PBE0 and HISS are single points at those structures, at 510 eV. DD-PBE0 has 1/ε∞ = 0.243 of exact exchange, by the film's calculated ε∞, and HISS is a double range-separated hybrid. An even number of electrons was relaxed without spin, and then tested for a lower magnetic state in r²SCAN, but in the hybrids only at saddles with a narrow gap. \"HSE06, relaxed\" is no single point, but has each structure converged again in HSE06. At each charge DFT relaxed starting structures about the site, and for a full shell that stayed there a learned potential proposed more. The lowest form at the site was taken, which needn't be the lowest in the cell. Where hops were searched, it then settled, step by step, into any lower minimum that it reaches with its electrons kept, either over less than 0.2 eV or, if that minimum is no hop away, by a way no higher than its lowest hop. Values are for the settled form unless they say otherwise. Only forms with the H on metal were searched, and a hydroxyl beside trapped electrons may lie lower, as one did by 1.1 eV in r²SCAN in a cell of amorphous SnO₂. Further electrons count as the defect's if a metal within 4.2 Å of the H has a good share of them, so their trap may be a new bond beside it. Some starts at −1 moved metals, an O or the H by 1 to 3 Å to make room for one, and how fast such a form arises is unknown. The learned potential followed up only the first round of those starts, and only where that gave a new or lower form. A hop moves an O or H by over 1.5 Å to another site, or changes what an H is bonded to. It keeps any trapped electrons at every minimum and saddle on its way, and in r²SCAN has a barrier back of at least 0.15 eV. Its barrier is r²SCAN's highest saddle over the start, with no zero-point energy or correction for images. Where it has several, those within 0.1 eV of that one were tested too, and some lower ones, as where its prefactor is large. Its rate adds the waiting time over any of them that lengthens the wait by a quarter or more in some method. An untested one may still be the slowest. A rate is along that one way, and counts no time in any minimum but the start. A hop's end may fall further. A single hop may be undone, so these aren't the activation energies of diffusion. Climbing-image nudged elastic bands (NEBs) ran towards the likeliest neighbouring minima. A saddle was sought at each hump, and any that converged was relaxed down both sides, until saddles, or NEBs with no hump, joined the two ends, or a few rounds had run. The lowest hops found are given, with each sort of end in turn. Rates are from harmonic transition-state theory with quantum modes and no thermal expansion, times Skodje and Truhlar's tunnelling factor for a parabolic barrier. A prefactor is one saddle's rate divided by exp(−barrier/kT), so it includes the zero-point energy, which the barrier leaves out. Every method's rate has r²SCAN's prefactor, in which any other mode within 15 cm⁻¹ of zero counts as 15. The modes are the whole cell's, at the lower cutoff. Structures and charges are r²SCAN's. A metal counts as bonded to O and to H within 2.65 and 2.45 Å for In and 2.75 and 2.45 Å for Hf. A bond to O is broken or made if it passes that by 0.15 Å on both sides. Coordinates are in Å from the O, the vacant site, the H or the middle of two H.", "film's_making": "The film is modelled by 6 cubic and periodic cells of 155 atoms, with no surface and no hydrogen of their own. They're fully oxidised (In at +3, Hf at +4), so no cation dopes them, and they have no carriers. A learned potential cooled each from a melt, at 30 K/ps from 1,900 to 700 K, at no pressure. Its cations began mixed at random, and cells so small can't show whether they would separate. 5 more of this film's cells were dropped for beginning to crystallise. r²SCAN relaxed the cells to zero pressure, though a cube keeps a shear stress, mostly of 1 to 2 GPa, and aged them: it put a vacancy (neutral, and +2) or a proton at each O, or a hydride beside each metal atom, relaxed, undid that and relaxed again, and kept forms that were over 0.04 eV lower with no O–O or metal–metal bond. A wider search can still find lower ones. A sputtered or ALD film isn't made so, and its structure may differ.", "known_errors": "A random sample of defects was repeated, across some tens of amorphous oxides of In or Sn with various other cations. At the same structures, 55 r²SCAN barriers differed in VASP by 0.04 eV (root mean square; 5% of their mean). Against the RPA at the same structures, 227 barriers differed by 14% of their mean in r²SCAN, 8% in HSE06, 7% in DD-PBE0 and 18% in HISS (root mean squares). On average r²SCAN's were 7% lower, and HISS's 7% higher. The following tests are of the same methods in amorphous In–Ga–Zn oxides, and not in this film. At 34 sites r²SCAN's search was repeated with twice the effort and another seed. Of their 50 lowest barriers, 37 stayed within 0.05 eV. The rest moved by a median of 24%, and three several-fold, mostly as the defect began in another form. At the full cutoff and with opposite finite differences, 12 hops' r²SCAN prefactors moved by 0.08 of a decade (root mean square; 20%), but the harmonic approximation itself wasn't tested. Converged again in cells eight times as large, in r²SCAN at the lower cutoff, 61 barriers moved by 0.10 eV (root mean square; 12% of their mean), and most where the defect rearranges the film widely. Nine more had saddles whose filled level lay over r²SCAN's conduction edge or within 0.3 eV of it, and at least four of those ionised. Even with their electrons kept at the defect, the nine fell by 25% on average (17% in HSE06 at those structures), and two by over 75%.", "lab_check": "Nothing that this method gives for defects in this film has been checked against measurements. Against six measured amorphous oxides with Sn or Mg, HSE06's gaps were on average 31% too narrow, and HISS's and DD-PBE0's 12 and 15% off (root mean squares). What follows is of the same method in oxides of In, Ga and Zn alone. We found no measured barrier or rate that is known to be this defect's, so these values are unchecked. Models of films' anneals and transistors' drift that were built on like calculations have missed their tests against measurements.", "cell": {"atoms": "In50 Hf10 O95", "side_Å": 12.53, "film's_density_g/cm³": 7.47}, "site": "cell 6, site 150 (In4), an O that was chosen at random, apart from its cell's others", "charges": [{"charge": "+1", "start": {"vacant_O_site_in_the_perfect_film": {"its_metals_(and_how_many_O_each_has)": "In at 2.08 Å (6 O), In at 2.17 Å (6 O), In at 2.23 Å (6 O), In at 2.30 Å (6 O)", "Bader_charge_e": -1.27, "electron's_potential_energy_over_the_mean_at_O_eV": 0.17}, "hydrogen_is": "H on metal", "hydrogen": [{"nearest_O_Å": 2.515, "its_metals": "In at 1.86 Å (5 O), In at 2.33 Å (5 O), In at 2.42 Å (5 O)", "Bader_charge_e": -0.48}]}, "search": "36 relaxations at neighbouring places, 23 NEBs and 29 saddles", "ionising": "It can give electrons to the conduction band, as it becomes a hydroxyl. In r²SCAN the lowest such way found has its top 1.29 eV over the start. That is only an upper bound, and has no rate, since the band lies well over its true edge at this k-point.", "hops": [{"hop": "H moves among the metals", "saddles_on_the_way": 4, "H_moves_Å": [4.16], "film's_change": {"furthest_move": "O by 1.24 Å", "move_over_0.5_Å": "7 O and 1 In", "bonds_broken": "5 In–O and 1 Hf–O", "bonds_made": "5 In–O and 1 Hf–O"}, "saddle": {"its_unstable_mode_moves_most": "H", "hydrogen": [{"nearest_O_Å": 2.318, "its_metals": "In at 1.87 Å (4 O), In at 1.92 Å (5 O)", "Bader_charge_e": -0.43}], "atoms_within_3.5_Å_of_the_moving_H_xyz": "H 0.00 0.00 0.00; In 1.50 -0.72 0.87; In 0.08 0.28 -1.90; O -1.99 0.02 1.18; O 2.08 -0.43 -1.16; O 0.69 0.62 2.30; O -1.38 -1.27 -1.72; In -1.77 -1.92 0.28; O -1.23 1.91 -1.47; O 0.11 -2.80 -0.41; Hf -1.38 1.56 2.46; In -2.96 1.35 -0.32; O 3.06 0.81 0.91; O -0.23 3.05 1.52", "imaginary_wavenumber_cm⁻¹": 101}, "end": {"hydrogen_is": "H on metal", "hydrogen": [{"nearest_O_Å": 2.41, "its_metals": "In at 1.81 Å (5 O), In at 2.14 Å (5 O)", "Bader_charge_e": -0.43}]}, "end_over_the_start_eV": {"r²SCAN": 0.39, "HSE06": 0.4, "DD-PBE0": 0.4, "HISS": 0.44, "HSE06, relaxed": 0.42}, "barrier_eV": {"r²SCAN": 0.6, "HSE06": 0.62, "DD-PBE0": 0.63, "HISS": 0.68, "HSE06, relaxed": 0.64}, "barrier's_range_across_methods": {"eV": 0.08, "percent_of_their_mean": 13}, "zero-point_change_eV": 0.02, "rates": {"100 °C": {"prefactor_THz": 1.2, "log10_of_the_rate_per_second": {"r²SCAN": 4.0, "HSE06": 3.7, "DD-PBE0": 3.6, "HISS": 3.0, "HSE06, relaxed": 3.4}, "range_in_decades": 1.1, "H's_rate_over_D's": 0.8}, "250 °C": {"prefactor_THz": 1.5, "log10_of_the_rate_per_second": {"r²SCAN": 6.4, "HSE06": 6.2, "DD-PBE0": 6.2, "HISS": 5.7, "HSE06, relaxed": 6.0}, "range_in_decades": 0.8, "H's_rate_over_D's": 0.9}, "400 °C": {"prefactor_THz": 1.7, "log10_of_the_rate_per_second": {"r²SCAN": 7.8, "HSE06": 7.6, "DD-PBE0": 7.6, "HISS": 7.2, "HSE06, relaxed": 7.4}, "range_in_decades": 0.6, "H's_rate_over_D's": 0.9}}}, {"hop": "H moves among the metals", "saddles_on_the_way": 4, "at_the_highest": "a rearrangement on the way", "H_moves_Å": [2.15], "film's_change": {"furthest_move": "O by 1.82 Å", "move_over_0.5_Å": "5 O and 1 In", "bonds_broken": "5 In–O and 2 Hf–O", "bonds_made": "4 In–O"}, "saddle": {"its_unstable_mode_moves_most": "O", "hydrogen": [{"nearest_O_Å": 2.309, "its_metals": "In at 1.83 Å (5 O), In at 1.91 Å (4 O)", "Bader_charge_e": -0.42}], "moving_O's_metals": "Hf at 2.14 Å (7 O), In at 2.14 Å (5 O), In at 2.51 Å (6 O), In at 2.60 Å (6 O)", "atoms_within_3.5_Å_of_the_moving_O_xyz": "O 0.00 0.00 0.00; Hf -0.46 1.97 -0.67; In -1.64 -0.99 0.95; In 2.40 -0.22 -0.72; O 1.42 1.48 -1.59; In -0.61 -1.45 -2.08; In 0.99 0.81 2.33; O 0.58 2.40 1.09; O -2.32 1.34 -0.76; O -0.04 -2.09 1.98; O -2.41 -1.41 -1.01; O 1.51 -1.34 -2.35; O 2.48 -2.14 0.12; O 2.97 1.18 0.83", "imaginary_wavenumber_cm⁻¹": 112}, "end": {"hydrogen_is": "H on metal", "hydrogen": [{"nearest_O_Å": 2.345, "its_metals": "In at 1.93 Å (5 O), In at 1.93 Å (4 O)", "Bader_charge_e": -0.45}]}, "end_over_the_start_eV": {"r²SCAN": 0.73, "HSE06": 0.57, "DD-PBE0": 0.59, "HISS": 0.41}, "barrier_eV": {"r²SCAN": 0.93, "HSE06": 0.89, "DD-PBE0": 0.9, "HISS": 0.87, "HSE06, relaxed": 0.92}, "barrier's_range_across_methods": {"eV": 0.05, "percent_of_their_mean": 6}, "zero-point_change_eV": 0.02, "other_saddles_that_slow_it": [{"over_r²SCAN's_highest_eV": {"r²SCAN": -0.13, "HSE06": -0.15, "DD-PBE0": -0.15, "HISS": -0.17}, "imaginary_wavenumber_cm⁻¹": 89, "zero-point_change_eV": 0.04, "prefactor_THz": {"100 °C": 0.55, "250 °C": 0.77, "400 °C": 0.91}}], "rates": {"100 °C": {"prefactor_THz": 3.6, "log10_of_the_rate_per_second": {"r²SCAN": 0.0, "HSE06": 0.5, "DD-PBE0": 0.4, "HISS": 0.7, "HSE06, relaxed": 0.2}, "range_in_decades": 0.8, "H's_rate_over_D's": 0.8}, "250 °C": {"prefactor_THz": 4.7, "log10_of_the_rate_per_second": {"r²SCAN": 3.6, "HSE06": 4.0, "DD-PBE0": 3.9, "HISS": 4.2, "HSE06, relaxed": 3.7}, "range_in_decades": 0.6, "H's_rate_over_D's": 0.9}, "400 °C": {"prefactor_THz": 5.3, "log10_of_the_rate_per_second": {"r²SCAN": 5.6, "HSE06": 5.9, "DD-PBE0": 5.8, "HISS": 6.1, "HSE06, relaxed": 5.7}, "range_in_decades": 0.5, "H's_rate_over_D's": 0.9}}, "notes": ["At the end, relaxing in HSE06 led to another structure, with a move of 1.1 Å, so that has no value.", "Its rates, and H's over D's (in r²SCAN), count the other saddle given too, while the barrier and the prefactor beside them are those of r²SCAN's highest alone. A height over it is from single points at both saddles, as the search left them, with spin tested only at a narrow gap. Relaxed HSE06 takes HSE06's."]}, {"hop": "from H on metal to a hydroxyl", "saddles_on_the_way": 1, "H_moves_Å": [2.01], "film's_change": {"furthest_move": "O by 0.53 Å", "move_over_0.5_Å": "1 O", "bonds_broken": "1 In–O"}, "saddle": {"its_unstable_mode_moves_most": "H", "hydrogen": [{"nearest_O_Å": 1.314, "next_O_Å": 2.73, "between_those_O_Å": 3.32, "nearest_O's_metals": "In at 2.17 Å (5 O), In at 2.24 Å (5 O), In at 2.46 Å (6 O), In at 2.49 Å (6 O)", "its_metals": "In at 1.98 Å (5 O), In at 2.25 Å (5 O), In at 2.40 Å (5 O)", "Bader_charge_e": -0.01}], "atoms_within_3.5_Å_of_the_moving_H_xyz": "H 0.00 0.00 0.00; O 1.02 0.09 -0.82; In -1.28 -0.90 1.22; In 1.87 -0.22 1.23; In -0.04 1.85 -1.53; In -0.33 -1.64 -1.93; O 0.69 -1.96 1.77; O -1.24 0.19 -2.53; O 1.50 1.94 1.66; O -1.59 -2.51 -0.37; O -3.20 -0.03 -0.05; O -0.90 3.14 -0.14; O -1.17 0.05 3.16; In -0.55 2.68 1.96; O 1.28 -2.92 -1.42", "imaginary_wavenumber_cm⁻¹": 1289}, "end": {"hydrogen_is": "a hydroxyl", "hydrogen": [{"nearest_O_Å": 0.981, "next_O_Å": 2.48, "between_those_O_Å": 2.95, "nearest_O's_metals": "In at 2.21 Å (5 O), In at 2.33 Å (5 O), In at 2.38 Å (6 O)", "Bader_charge_e": 0.45}], "trapped_electrons": {"of_the_highest_filled_level": "In with 5 O has 15% (and gains 0.58 e), In with 5 O has 5% (and gains 0.17 e)", "closest_of_those_metals": "In–In at 3.14 Å, against 3.23 in the perfect film"}}, "end_over_the_start_eV": {"r²SCAN": 0.8, "HSE06": 0.77, "DD-PBE0": 0.79, "HISS": 1.11, "HSE06, relaxed": 0.76}, "barrier_eV": {"r²SCAN": 1.14, "HSE06": 1.16, "DD-PBE0": 1.18, "HISS": 1.41, "HSE06, relaxed": 1.18}, "barrier's_range_across_methods": {"eV": 0.27, "percent_of_their_mean": 22}, "zero-point_change_eV": -0.07, "rates": {"100 °C": {"prefactor_THz": 380.0, "log10_of_the_rate_per_second": {"r²SCAN": -0.8, "HSE06": -1.1, "DD-PBE0": -1.3, "HISS": -4.4, "HSE06, relaxed": -1.4}, "range_in_decades": 3.6, "H's_rate_over_D's": 3.4}, "250 °C": {"prefactor_THz": 140.0, "log10_of_the_rate_per_second": {"r²SCAN": 3.2, "HSE06": 2.9, "DD-PBE0": 2.8, "HISS": 0.6, "HSE06, relaxed": 2.8}, "range_in_decades": 2.6, "H's_rate_over_D's": 2.1}, "400 °C": {"prefactor_THz": 94.0, "log10_of_the_rate_per_second": {"r²SCAN": 5.4, "HSE06": 5.3, "DD-PBE0": 5.2, "HISS": 3.4, "HSE06, relaxed": 5.1}, "range_in_decades": 2.0, "H's_rate_over_D's": 1.8}}}]}], "note_on_the_runs": "A run of rough relaxations has up to four, with the time of all and the steps of the longest.", "run_times": ["rough r²SCAN relaxations of a search, in our DFT code, 9 runs (155 atoms): 630 to 1,533 s each on 4 vCPUs (AMD EPYC, Intel Xeon).", "rough r²SCAN bands, with their saddles and descents, in our DFT code, 23 runs (155 atoms): 151 to 3,955 s each on 4 vCPUs (AMD EPYC, Intel Xeon).", "r²SCAN saddle search and single point, in our DFT code, 4 runs (155 atoms): 265 to 1,754 s each on 8 vCPUs (AMD EPYC, Intel Xeon).", "single points in HSE06, DD-PBE0, HISS, with the search for lower states, in our DFT code, 6 runs (155 atoms): 43 to 159 s each on one H100.", "HSE06 saddle search and single point, in our DFT code, 3 runs (155 atoms): 31 to 49 s each on one H100.", "r²SCAN relaxation and single point, in our DFT code, 3 runs (155 atoms): 487 to 1,278 s each on 8 vCPUs (Intel Xeon).", "HSE06 relaxation and single point, in our DFT code, 3 runs (155 atoms): 25 to 27 s each on one H100.", "the whole cell's rough r²SCAN force constants, by finite differences, in our DFT code, 5 runs (155 atoms): 164 to 296 s each on one H100.", "single points in r²SCAN, HSE06, DD-PBE0, HISS, with the search for lower states, in our DFT code, 2 runs (155 atoms): 47 to 48 s each on one H100."]}